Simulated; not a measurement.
{"material": "P6₃/mmc V₂GaC(0001) on I4/mmm RbAgO(101)", "family": "metals on semiconductors and insulators", "design": {"substrate": "RbAgO", "film": "V2GaC", "fit": 1}, "method": "One abrupt interface between two stoichiometric slabs in vacuum, at 0 K, with the film strained to the substrate. Indices are on the axes of each space group's standard setting. Each crystal was relaxed beforehand in r²SCAN+rVV10 in VASP. The learned potential PET-MAD ranked its faces and endings, and with D3 chose the arrangement, and but for magnetic metals and some other magnets set the film's thinning and inner displacements and each slab's far face, which DFT holds as they are. r²SCAN+rVV10 in our DFT code (PAW, 480 eV, dipole correction) relaxed up to 6 Å on each side of the interface, and the same atoms of each slab alone, for up to three pairs of endings. The values are those of the pair with the highest work of separation less the cost of its two cuts, which is the potential's less what the bare slabs gain in DFT. Band edges are those of the unstrained bulk crystals in HSE06, plus any spin–orbit shift from r²SCAN in VASP, lined up by the atoms' potentials in each slab's middle, and followed to the interface along any field there.", "check_against_measurements": {"summary": "The barriers were compared with published measurements on 249 pairs, whatever face was measured and with a pair's two barriers related by its measured gap, and were 0.45 eV off for electrons and 0.53 for holes (root mean square), with the largest misses on wide gaps. Their differences between two substrates under one metal beat predicting none, though for electrons only narrowly without the gaps of over 5 eV, but those between two metals on one substrate didn't: they were 0.44 eV off against 0.38, though 70% of those measured at 0.2 eV or more had the right sign. The works were compared with those of 62 pairs, mostly from liquid drops on ceramics or glass and then raised by 28% (the median by which the solid metals' calculated surface energies exceed their liquids' measured surface tensions), and were 0.76 J/m² too high on average, most of all on nitrides, SiC and diamond, and their differences were worse than predicting none (1.04 against 0.54 J/m²). The dipole is unchecked. Where two metals' barriers were calculated to differ by 0.65 eV or more, the measured difference was typically a third of that, so a ranking of metals is the calculation's, and may not hold in real contacts. The 25 electron barriers that were calculated at 0.6 eV or less, with 1.5 eV or more for holes, were 0.5 eV too low on average. About a fifth of the library was added after this comparison: most of its magnets, ordered alloys and semimetals, every crystal of over 24 atoms, and those with Pr, Nd or a noble gas. Eleven electron barriers with those metals, seven of them Cr's, were then 0.77 eV off, or 0.43 without Cr on BN, which was 2.2 eV too low. Three more were stopped unfinished.", "properties": {"electron barrier": {"bar": "missed, with an error in a change of substrate of 0.63 eV, against a bar of 0.40 and 1.31 for predicting no change", "least_change_taken_as_resolved": "0.65 eV"}, "hole barrier": {"bar": "missed, with an error in a change of substrate of 0.80 eV, against a bar of 0.40 and 1.71 for predicting no change", "least_change_taken_as_resolved": "0.8 eV"}}, "failed": {"a barrier's change between two metals on one substrate": "an error of 0.44 eV, against a bar of 0.40 and 0.38 for predicting no change", "work of separation": "an error in a change of 1.04 J/m², against a bar of 0.45 and 0.54 for predicting no change"}}, "known_limit": "Against measurements of liquid metals on crystals with a gap, this method's works of separation did worse than predicting no change. They are those of ideal, clean faces, and can be many times the measured ones, above all on diamond, SiC and nitrides. Our DFT code often warns that a k-mesh, which is shifted off Γ, lacks the crystal's symmetry. For 107 bulk crystals with that warning, the HSE06 gaps were within 0.1 eV of VASP's. Its effect on the slabs is untested.", "warnings": ["Nothing tests how far the two crystals would react in time, or whether this interface could be grown. Other faces, endings or oxygen contents can give very different values."], "caution": "Some of these results are doubtful; see the notes after them.", "substrate": {"formula": "RbAgO", "space_group": "I4/mmm", "lattice_lengths_A": [9.968, 9.968, 5.746], "face": "(101)", "cells_in_the_ending": 1, "outer_planes_before_relaxing": "Rb, O at 1.0 Å, RbAg₂ at 1.7 Å, O₂ at 2.5 Å (the cut goes through a plane of Rb₂, and leaves it partly filled, with Rb)", "on_the_relaxed_bare_face": "each element's outermost atom lies at a depth of 0.0 Å for Rb, 1.0 Å for O and 1.6 Å for Ag", "hse06_gap_eV": 2.88, "r2scan_rvv10_gap_without_spin_orbit_coupling_eV": 1.83, "spin_orbit_coupling_included": true, "bare_ionisation_energy_eV": 3.55, "bare_electron_affinity_eV": 0.67}, "film": {"formula": "V2GaC", "space_group": "P6_3/mmc", "lattice_lengths_A": [2.912, 2.912, 12.758], "face": "(0001)", "cells_in_the_ending": 1, "outer_planes_before_relaxing": "V, C at 1.1 Å, V at 2.2 Å", "on_the_relaxed_bare_face": "each element's outermost atom lies at a depth of 0.0 Å for V, 1.0 Å for C and 4.3 Å for Ga", "note": "The lattice lengths are the unstrained crystal's, and the bare levels the strained film's.", "bare_work_function_eV": 4.9}, "fit": "8 cells of V₂GaC(0001) on 1 of RbAgO(101), with [14-50] along [1-1-1], in 57.3 Å² and 112 atoms; the film is strained by −1.2% and −1.2% in the plane and +0.9% along its normal", "values": {"electron_barrier_eV": 0.8, "hole_barrier_eV": 2.09, "work_of_separation_J_per_m2": 2.27, "shortest_distance_across_A": 1.96, "interface_dipole_eV": 3.44}, "standard_errors": {}, "definitions": {"electron_barrier_eV": "The substrate's conduction edge less the Fermi level.", "hole_barrier_eV": "The Fermi level less the substrate's valence edge.", "work_of_separation_J_per_m2": "The energy to part the interface into two relaxed slabs, with the film still strained.", "shortest_distance_across_A": "The shortest distance between an atom of the substrate and one of the film.", "interface_dipole_eV": "How far joining raises the film's levels against the substrate's, from where a common vacuum level puts them."}, "search": ["the learned potential PET-MAD, with D3's dispersion, relaxed 32 placings of 2 pairs of endings, and has a work of separation of 2.62 J/m² for this one", "RbAgO ends, before relaxing and in one cell of its face, in Rb, O at 1.0 Å, RbAg₂ at 1.7 Å, O₂ at 2.5 Å (the cut goes through a plane of Rb₂, and leaves it partly filled, with Rb)", "V₂GaC ends, before relaxing and in one cell of its face, in V, C at 1.1 Å, V at 2.2 Å"], "other_endings": [], "bonding": "shortest distance across 1.96 Å (V–O, the film's atom first); contacts within 1.17 times their covalent radii and 0.7 Å of both atoms' shortest: V–O 5.2 per nm² at 1.96–1.97 Å, V–Ag 7.0 per nm² at 2.72–2.81 Å, V–Rb 1.7 per nm² at 3.57 Å", "structure": {"cell_A": [[7.611, 0.0, 0.0], [1.084, 7.534, 0.0], [0.0, 0.0, 46.08]], "symbols": "Rb O Rb Ag Ag O O Ag Ag Rb O Rb Rb O Rb Ag Ag O O Ag Ag Rb O Rb Rb O Rb Ag Ag O O Ag Ag Rb O Rb Rb O Rb Ag Ag O O Ag Ag Rb O Rb Ga V C V Ga V C V Ga V C V Ga V C V Ga V C V Ga V C V Ga V C V Ga V C V Ga V C V Ga V C V Ga V C V Ga V C V Ga V C V Ga V C V Ga V C V Ga V C V", "substrate_atoms": 48, "positions_from_the_learned_potential_A": [[5.35, 2.73, 6.86], [5.79, 4.98, 7.95], [1.99, 1.78, 8.51], [7.66, 4.67, 8.65], [5.74, 6.93, 8.51], [1.92, 4.35, 9.41], [4.64, 1.37, 9.15], [6.52, 1.05, 9.96], [1.91, 6.3, 10.05], [4.49, 4.0, 10.25], [0.79, 0.72, 10.73], [3.4, 0.49, 11.76], [0.94, 3.29, 11.84], [3.53, 3.06, 12.84], [8.55, 7.41, 13.35], [5.42, 2.77, 13.55], [3.52, 4.97, 13.55], [7.32, 2.51, 14.28], [3.53, 6.88, 14.28], [5.42, 6.62, 15.01], [7.33, 4.42, 15.01], [2.29, 1.99, 15.21], [7.32, 6.34, 15.73], [2.29, 6.12, 16.77], [6.38, 1.4, 16.77], [1.36, 1.18, 17.81], [6.38, 5.53, 18.33], [3.25, 0.9, 18.53], [1.35, 3.09, 18.53], [5.15, 0.63, 19.26], [1.36, 5.0, 19.26], [3.25, 4.74, 19.98], [5.16, 2.54, 19.98], [0.12, 0.11, 20.19], [5.15, 4.46, 20.7], [7.75, 4.19, 21.71], [5.26, 7.05, 21.71], [7.83, 6.78, 22.75], [4.41, 3.79, 23.3], [2.12, 6.48, 23.47], [6.79, 1.17, 23.47], [4.0, 6.35, 24.21], [6.91, 3.06, 24.18], [6.75, 2.48, 26.23], [3.22, 5.89, 26.2], [6.71, 5.78, 25.08], [3.42, 1.96, 27.24], [2.22, 1.6, 24.94], [5.06, 6.7, 39.22], [2.88, 0.41, 37.11], [4.51, 0.73, 36.0], [5.05, 6.69, 34.88], [2.88, 0.42, 32.77], [5.04, 6.7, 30.66], [4.51, 0.72, 29.54], [2.9, 0.47, 28.4], [5.6, 3.87, 39.22], [4.51, 5.12, 37.11], [6.14, 5.43, 36.0], [5.59, 3.86, 34.88], [4.5, 5.12, 32.77], [5.59, 3.85, 30.65], [6.14, 5.43, 29.57], [4.52, 5.18, 28.47], [1.25, 0.1, 39.22], [7.77, 1.35, 37.11], [1.79, 1.67, 36.0], [1.25, 0.1, 34.88], [7.78, 1.36, 32.77], [1.27, 0.1, 30.65], [1.79, 1.67, 29.52], [7.72, 1.35, 28.48], [2.88, 4.81, 39.22], [1.79, 6.06, 37.11], [3.42, 6.38, 36.0], [2.87, 4.81, 34.88], [1.8, 6.06, 32.77], [2.86, 4.78, 30.65], [3.41, 6.37, 29.55], [1.78, 6.07, 28.46], [3.43, 1.99, 39.22], [2.33, 3.24, 37.11], [3.96, 3.55, 36.0], [3.42, 1.98, 34.88], [2.33, 3.24, 32.77], [3.42, 1.99, 30.68], [3.97, 3.56, 29.51], [2.39, 3.18, 28.37], [7.77, 5.75, 39.22], [6.68, 7.0, 37.11], [8.31, 7.32, 36.0], [7.77, 5.75, 34.88], [6.68, 7.0, 32.78], [7.78, 5.74, 30.67], [8.31, 7.32, 29.58], [6.72, 6.98, 28.5], [0.71, 2.93, 39.22], [7.23, 4.18, 37.11], [1.24, 4.49, 36.0], [0.7, 2.92, 34.88], [7.22, 4.17, 32.77], [0.73, 2.94, 30.64], [1.25, 4.49, 29.5], [7.21, 4.16, 28.46], [6.15, 1.05, 39.22], [5.05, 2.3, 37.11], [6.68, 2.61, 36.0], [6.14, 1.04, 34.88], [5.05, 2.3, 32.78], [6.13, 1.06, 30.67], [6.68, 2.61, 29.56], [4.99, 2.26, 28.38]], "relaxed_positions_A": [[5.35, 2.73, 6.86], [5.79, 4.98, 7.95], [1.99, 1.78, 8.51], [7.66, 4.67, 8.65], [5.74, 6.93, 8.51], [1.92, 4.35, 9.41], [4.64, 1.37, 9.15], [6.52, 1.05, 9.96], [1.91, 6.3, 10.05], [4.49, 4.0, 10.25], [0.79, 0.72, 10.73], [3.4, 0.49, 11.76], [0.94, 3.29, 11.84], [3.53, 3.06, 12.84], [8.55, 7.41, 13.35], [5.42, 2.77, 13.55], [3.52, 4.97, 13.55], [7.32, 2.51, 14.28], [3.53, 6.88, 14.28], [5.42, 6.62, 15.01], [7.33, 4.42, 15.01], [2.29, 1.99, 15.21], [7.32, 6.34, 15.73], [2.29, 6.12, 16.77], [6.38, 1.4, 16.77], [1.36, 1.18, 17.81], [6.38, 5.53, 18.33], [3.25, 0.9, 18.53], [1.35, 3.09, 18.53], [5.15, 0.63, 19.26], [1.36, 5.0, 19.26], [3.25, 4.74, 19.98], [5.16, 2.54, 19.98], [0.12, 0.11, 20.19], [5.15, 4.46, 20.7], [7.76, 4.23, 21.73], [5.27, 7.08, 21.73], [7.85, 6.83, 22.71], [4.42, 3.83, 23.35], [2.13, 6.55, 23.43], [6.79, 1.22, 23.43], [4.01, 6.43, 24.17], [6.95, 3.1, 24.15], [6.61, 2.64, 26.23], [3.34, 6.08, 26.21], [6.73, 5.91, 25.1], [3.44, 1.93, 27.29], [2.06, 1.77, 25.01], [5.06, 6.67, 39.2], [2.88, 0.38, 37.1], [4.51, 0.7, 35.99], [5.06, 6.66, 34.87], [2.87, 0.39, 32.77], [5.04, 6.66, 30.67], [4.52, 0.68, 29.55], [2.9, 0.42, 28.43], [5.61, 3.84, 39.2], [4.51, 5.09, 37.1], [6.14, 5.41, 35.99], [5.6, 3.84, 34.87], [4.5, 5.09, 32.77], [5.6, 3.82, 30.66], [6.15, 5.4, 29.56], [4.52, 5.15, 28.48], [1.26, 0.08, 39.2], [7.78, 1.33, 37.1], [1.79, 1.64, 35.99], [1.25, 0.07, 34.87], [7.78, 1.33, 32.76], [1.26, 0.07, 30.65], [1.78, 1.64, 29.53], [7.7, 1.34, 28.48], [2.89, 4.79, 39.2], [1.79, 6.04, 37.1], [3.42, 6.35, 35.99], [2.88, 4.78, 34.87], [1.79, 6.05, 32.77], [2.87, 4.76, 30.65], [3.42, 6.34, 29.56], [1.81, 6.04, 28.46], [3.43, 1.96, 39.2], [2.34, 3.21, 37.1], [3.97, 3.52, 35.99], [3.43, 1.95, 34.87], [2.33, 3.22, 32.77], [3.43, 1.95, 30.66], [3.97, 3.53, 29.53], [2.39, 3.14, 28.43], [7.78, 5.73, 39.2], [6.69, 6.98, 37.1], [8.32, 7.29, 35.99], [7.77, 5.72, 34.87], [6.68, 6.99, 32.77], [7.78, 5.72, 30.67], [8.32, 7.29, 29.55], [6.71, 6.94, 28.52], [0.72, 2.9, 39.2], [7.23, 4.15, 37.1], [1.25, 4.47, 35.99], [0.71, 2.9, 34.87], [7.22, 4.15, 32.77], [0.73, 2.9, 30.65], [1.25, 4.47, 29.5], [7.21, 4.12, 28.48], [6.15, 1.02, 39.2], [5.06, 2.27, 37.1], [6.69, 2.58, 35.99], [6.14, 1.01, 34.87], [5.05, 2.28, 32.77], [6.15, 1.02, 30.67], [6.69, 2.58, 29.57], [5.01, 2.25, 28.42]], "largest_force_eV_per_A": 0.068}, "notes_on_the_results": {"warnings": ["RbAgO's bare levels, and so the dipole, are those of its partly filled plane, and may be far from a real surface's. So may the line-up, where the crystals hardly bond.", "The joined cell has rearranged, moving an atom of Rb in RbAgO by 4.0 Å, and another search could end elsewhere.", "The crystals have begun to react or mix, and the values include that. These atoms have lost at least half of their shortest bonds to their own crystal, and are bonded to the other: 2 Ag of RbAgO (from O to V) and 1 O of RbAgO (from Ag to V)."]}, "run_times": ["structure search with the learned potential PET-MAD and D3 (112 atoms): 260 s on 16 vCPUs (AMD EPYC).", "r²SCAN+rVV10 potentials and edges of a bulk crystal in our DFT code (12 atoms): 6 s on 16 vCPUs (AMD EPYC).", "HSE06 band edges of a bulk crystal in our DFT code (12 atoms): 18 s on 16 vCPUs (AMD EPYC).", "r²SCAN+rVV10 relaxation of a slab in our DFT code, 3 runs (48 to 112 atoms): 46 to 709 s each on 16 vCPUs (AMD EPYC, Intel Xeon).", "r²SCAN+rVV10 single point of a slab in our DFT code, 3 runs (48 to 112 atoms): 47 to 605 s each on 16 vCPUs (AMD EPYC, Intel Xeon)."]}